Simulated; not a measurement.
{"material": "I4/mmm Mn₂Au(110) on R-3m KDyS₂(0001)", "family": "metals on semiconductors and insulators", "design": {"substrate": "KDyS2", "film": "Mn2Au", "fit": 1}, "method": "One abrupt interface between two stoichiometric slabs in vacuum, at 0 K, with the film strained to the substrate. Indices are on the axes of each space group's standard setting. Each crystal was relaxed beforehand in r²SCAN+rVV10 in VASP. The learned potential PET-MAD ranked its faces and endings, and with D3 chose the arrangement, and but for magnetic metals and some other magnets set the film's thinning and inner displacements and each slab's far face, which DFT holds as they are. r²SCAN+rVV10 in our DFT code (PAW, 480 eV, dipole correction) relaxed up to 6 Å on each side of the interface, and the same atoms of each slab alone, for up to three pairs of endings. The values are those of the pair with the highest work of separation less the cost of its two cuts, which is the potential's less what the bare slabs gain in DFT. Band edges are those of the unstrained bulk crystals in HSE06, plus any spin–orbit shift from r²SCAN in VASP, lined up by the atoms' potentials in each slab's middle, and followed to the interface along any field there.", "check_against_measurements": {"summary": "The barriers were compared with published measurements on 249 pairs, whatever face was measured and with a pair's two barriers related by its measured gap, and were 0.45 eV off for electrons and 0.53 for holes (root mean square), with the largest misses on wide gaps. Their differences between two substrates under one metal beat predicting none, though for electrons only narrowly without the gaps of over 5 eV, but those between two metals on one substrate didn't: they were 0.44 eV off against 0.38, though 70% of those measured at 0.2 eV or more had the right sign. The works were compared with those of 62 pairs, mostly from liquid drops on ceramics or glass and then raised by 28% (the median by which the solid metals' calculated surface energies exceed their liquids' measured surface tensions), and were 0.76 J/m² too high on average, most of all on nitrides, SiC and diamond, and their differences were worse than predicting none (1.04 against 0.54 J/m²). The dipole is unchecked. Where two metals' barriers were calculated to differ by 0.65 eV or more, the measured difference was typically a third of that, so a ranking of metals is the calculation's, and may not hold in real contacts. The 25 electron barriers that were calculated at 0.6 eV or less, with 1.5 eV or more for holes, were 0.5 eV too low on average. About a fifth of the library was added after this comparison: most of its magnets, ordered alloys and semimetals, every crystal of over 24 atoms, and those with Pr, Nd or a noble gas. Eleven electron barriers with those metals, seven of them Cr's, were then 0.77 eV off, or 0.43 without Cr on BN, which was 2.2 eV too low. Three more were stopped unfinished.", "properties": {"electron barrier": {"bar": "missed, with an error in a change of substrate of 0.63 eV, against a bar of 0.40 and 1.31 for predicting no change", "least_change_taken_as_resolved": "0.65 eV"}, "hole barrier": {"bar": "missed, with an error in a change of substrate of 0.80 eV, against a bar of 0.40 and 1.71 for predicting no change", "least_change_taken_as_resolved": "0.8 eV"}}, "failed": {"a barrier's change between two metals on one substrate": "an error of 0.44 eV, against a bar of 0.40 and 0.38 for predicting no change", "work of separation": "an error in a change of 1.04 J/m², against a bar of 0.45 and 0.54 for predicting no change"}}, "known_limit": "Against measurements of liquid metals on crystals with a gap, this method's works of separation did worse than predicting no change. They are those of ideal, clean faces, and can be many times the measured ones, above all on diamond, SiC and nitrides. Where our DFT code holds a lanthanide's 4f shell in the core, it uses pslibrary's PAW files with an added f projector. That projector was set by agreement with VASP, so a repeat in VASP isn't wholly independent.", "warnings": ["r²SCAN often makes a magnetic metal's moments too large, as it may Mn₂Au's.", "The 4f electrons of Dy are held in the core, as for a trivalent atom, by pslibrary's PAW files with an added f projector that was set by agreement with VASP.", "Nothing tests how far the two crystals would react in time, or whether this interface could be grown. Other faces, endings or oxygen contents can give very different values."], "caution": "Some of these results are doubtful; see the notes after them.", "substrate": {"formula": "KDyS2", "space_group": "R-3m", "lattice_lengths_A": [4.018, 4.018, 21.822], "face": "(0001)", "cells_in_the_ending": 2, "outer_planes_before_relaxing": "K, S₂ at 2.2 Å", "on_the_relaxed_bare_face": "each element's outermost atom lies at a depth of 0.0 Å for K, 1.8 Å for S and 3.3 Å for Dy", "hse06_gap_eV": 3.16, "r2scan_rvv10_gap_without_spin_orbit_coupling_eV": 2.63, "spin_orbit_coupling_included": true, "bare_ionisation_energy_eV": 2.36, "bare_electron_affinity_eV": -0.8}, "film": {"formula": "Mn2Au", "space_group": "I4/mmm", "lattice_lengths_A": [3.306, 3.306, 8.453], "face": "(110)", "cells_in_the_ending": 1, "outer_planes_before_relaxing": "Mn₂Au, Mn₂Au at 2.3 Å", "on_the_relaxed_bare_face": "each element's outermost atom lies at a depth of 0.0 Å for Mn and 0.0 Å for Au", "space_group_note": "The group is that without the spins. The cell was relaxed in a magnetic order of lower symmetry.", "note": "The lattice lengths are the unstrained crystal's, and the bare levels the strained film's.", "bare_work_function_eV": 4.79}, "fit": "3 cells of Mn₂Au(110) on 4 of KDyS₂(0001), with [3-3-1] along [1-210], in 55.9 Å² and 93 atoms; the film is strained by −0.8% and −4.9% in the plane and +3.1% along its normal", "values": {"electron_barrier_eV": 2.9, "hole_barrier_eV": 0.26, "work_of_separation_J_per_m2": 0.35, "shortest_distance_across_A": 3.52, "interface_dipole_eV": 2.69}, "standard_errors": {"electron_barrier_eV": 0.2, "hole_barrier_eV": 0.2, "interface_dipole_eV": 0.2}, "definitions": {"electron_barrier_eV": "The substrate's conduction edge less the Fermi level.", "hole_barrier_eV": "The Fermi level less the substrate's valence edge.", "work_of_separation_J_per_m2": "The energy to part the interface into two relaxed slabs, with the film still strained.", "shortest_distance_across_A": "The shortest distance between an atom of the substrate and one of the film.", "interface_dipole_eV": "How far joining raises the film's levels against the substrate's, from where a common vacuum level puts them.", "standard_errors": "Rough allowances for tied endings, a field in a slab, charge in r²SCAN's bands or a semimetal's gap on the k-mesh. They aren't statistical, and leave out the method's own error."}, "search": ["the learned potential PET-MAD, with D3's dispersion, relaxed 32 placings, and has a work of separation of 0.45 J/m² for this one", "KDyS₂(0001) is made neutral by a partly filled outer plane, and ends, before relaxing and in 2 cells of its face, in K, S₂ at 2.2 Å", "Mn₂Au ends, before relaxing and in one cell of its face, in Mn₂Au, Mn₂Au at 2.3 Å", "the potential has no spin, and was given Y in place of Dy and V in place of Mn", "in the search, magnetic Mn₂Au kept its bulk's structure throughout"], "other_endings": [], "bonding": "shortest distance across 3.52 Å (Au–K, the film's atom first); contacts within 1.17 times their covalent radii and 0.7 Å of both atoms' shortest: Au–K 3.6 per nm² at 3.52–3.59 Å, Mn–K 7.2 per nm² at 3.80–3.91 Å", "magnetism": ["bulk Mn₂Au is antiferromagnetic, with 4.0 µB on Mn, which came lowest from 8 collinear starts in VASP's r²SCAN before it was relaxed, by 216 meV for each magnetic atom; longer and non-collinear orders weren't tried, and the real crystal's may differ", "in our DFT code's spheres, which differ from VASP's, its magnetic atoms nearest the interface have 4.0 µB on Mn, against 4.0 µB on Mn at the bare face; inside the slab they have 3.9 µB on Mn", "Mn₂Au's cells are counted as magnetic ones, and its slab's moments needn't cancel", "with spins started as in the bulk, the joined cell has 0.0 µB, and its parts 0.0"], "moments_of_the_structures_atoms_bohr_magnetons": [-0.0, 0.0, 0.0, -0.0, -0.0, -0.0, -0.0, 0.0, 0.0, 0.0, 0.0, 0.0, -0.0, -0.0, -0.0, 0.0, -0.0, 0.0, 0.0, 0.0, -0.0, 0.0, -0.0, -0.0, -0.0, 0.0, 0.0, -0.0, -0.0, -0.0, -0.0, -0.0, 0.0, -0.0, 0.0, 0.0, -0.0, 0.0, -0.0, 0.0, 0.0, 0.0, -0.0, 0.0, 0.0, 0.0, 0.0, -0.0, 4.03, -4.03, -0.0, 3.87, -3.87, -0.0, 3.88, -3.87, 0.0, 3.84, -3.86, -0.0, 4.03, -4.0, -0.0, 4.03, -4.03, -0.0, 3.87, -3.87, 0.0, 3.87, -3.88, 0.0, 3.86, -3.84, -0.0, 4.0, -4.03, -0.0, 4.03, -4.03, 0.0, 3.87, -3.87, 0.0, 3.87, -3.87, 0.0, 3.84, -3.84, -0.0, 4.0, -3.99, 0.0], "structure": {"cell_A": [[-8.037, 0.0, 0.0], [4.018, -6.96, 0.0], [0.0, 0.0, 48.0]], "symbols": "K S S Dy Dy S S K K S S Dy Dy S S K K S S Dy Dy S S K K S S Dy Dy S S K K S S Dy Dy S S K K S S Dy Dy S S K Mn Mn Au Mn Mn Au Mn Mn Au Mn Mn Au Mn Mn Au Mn Mn Au Mn Mn Au Mn Mn Au Mn Mn Au Mn Mn Au Mn Mn Au Mn Mn Au Mn Mn Au Mn Mn Au Mn Mn Au", "substrate_atoms": 48, "positions_from_the_learned_potential_A": [[-2.04, -3.5, 6.85], [-4.01, -4.64, 8.73], [-2.02, -1.16, 8.69], [0.01, -2.31, 10.17], [-4.04, -2.33, 10.22], [-1.99, -3.47, 11.69], [-0.02, -0.01, 11.69], [-2.01, -1.16, 13.82], [-4.02, -4.64, 13.82], [-4.02, -2.32, 15.98], [-0.0, -2.32, 15.98], [-0.0, -0.0, 17.46], [-2.01, -3.48, 17.46], [-2.01, -1.16, 18.94], [-4.02, -4.64, 18.94], [0.0, -2.32, 21.1], [-4.02, -2.32, 21.1], [-2.02, -3.49, 23.16], [-4.0, -6.95, 23.16], [-4.04, -4.66, 24.73], [-1.99, -1.16, 24.69], [-0.0, -2.33, 26.12], [-4.0, -2.32, 26.16], [-1.95, -3.47, 28.12], [-4.04, -0.02, 6.85], [-6.02, -1.16, 8.73], [-0.01, -4.64, 8.69], [2.02, -5.79, 10.17], [-2.03, -5.81, 10.22], [0.01, -6.95, 11.69], [1.99, -3.49, 11.69], [0.0, -4.64, 13.82], [-6.03, -1.16, 13.82], [-2.01, -5.8, 15.98], [2.01, -5.8, 15.98], [2.01, -3.48, 17.46], [-4.02, -0.0, 17.46], [0.0, -4.64, 18.94], [-6.03, -1.16, 18.94], [2.01, -5.8, 21.1], [-2.01, -5.8, 21.1], [-4.03, -0.01, 23.16], [-6.01, -3.47, 23.16], [-6.04, -1.18, 24.73], [0.02, -4.64, 24.68], [2.0, -5.81, 26.13], [-1.99, -5.79, 26.16], [-4.02, -0.0, 28.11], [-6.19, -2.92, 41.15], [0.49, -5.21, 41.15], [-4.86, -5.23, 41.15], [-0.17, -4.08, 38.74], [-5.54, -4.05, 38.74], [1.16, -6.39, 38.74], [-6.19, -2.92, 36.33], [0.49, -5.21, 36.33], [-4.86, -5.23, 36.33], [-0.17, -4.08, 33.92], [-5.54, -4.05, 33.92], [1.16, -6.39, 33.92], [-6.19, -2.92, 31.51], [0.49, -5.21, 31.51], [-4.86, -5.23, 31.51], [-2.18, -5.24, 41.15], [-7.55, -0.57, 41.15], [-4.86, -0.59, 41.15], [-4.18, -6.4, 38.74], [-1.52, -6.37, 38.74], [-6.87, -1.75, 38.74], [-2.18, -5.24, 36.33], [-7.55, -0.57, 36.33], [-4.86, -0.59, 36.33], [-4.18, -6.4, 33.92], [-1.52, -6.37, 33.92], [-6.87, -1.75, 33.92], [-2.18, -5.24, 31.51], [-7.55, -0.57, 31.51], [-4.86, -0.59, 31.51], [-2.18, -0.6, 41.15], [-3.53, -2.89, 41.15], [-0.84, -2.91, 41.15], [-4.18, -1.76, 38.74], [-1.52, -1.73, 38.74], [-2.85, -4.07, 38.74], [-2.18, -0.6, 36.33], [-3.53, -2.89, 36.33], [-0.84, -2.91, 36.33], [-4.18, -1.76, 33.92], [-1.52, -1.73, 33.92], [-2.85, -4.07, 33.92], [-2.18, -0.6, 31.51], [-3.53, -2.89, 31.51], [-0.84, -2.91, 31.51]], "relaxed_positions_A": [[-2.04, -3.5, 6.85], [-4.01, -4.64, 8.73], [-2.02, -1.16, 8.69], [0.01, -2.31, 10.17], [-4.04, -2.33, 10.22], [-1.99, -3.47, 11.69], [-0.02, -0.01, 11.69], [-2.01, -1.16, 13.82], [-4.02, -4.64, 13.82], [-4.02, -2.32, 15.98], [0.0, -2.32, 15.98], [0.0, 0.0, 17.46], [-2.01, -3.48, 17.46], [-2.01, -1.16, 18.94], [-4.02, -4.64, 18.94], [0.0, -2.32, 21.1], [-4.02, -2.32, 21.1], [-2.02, -3.49, 23.21], [-4.0, -6.95, 23.22], [-4.03, -4.65, 24.75], [-1.99, -1.15, 24.7], [0.0, -2.33, 26.14], [-4.0, -2.32, 26.18], [-1.95, -3.46, 28.14], [-4.04, -0.02, 6.85], [-6.02, -1.16, 8.73], [-0.01, -4.64, 8.69], [2.02, -5.79, 10.17], [-2.03, -5.81, 10.22], [0.01, -6.95, 11.69], [1.99, -3.49, 11.69], [0.0, -4.64, 13.82], [-6.03, -1.16, 13.82], [-2.01, -5.8, 15.98], [2.01, -5.8, 15.98], [2.01, -3.48, 17.46], [-4.02, 0.0, 17.46], [0.0, -4.64, 18.94], [-6.03, -1.16, 18.94], [2.01, -5.8, 21.1], [-2.01, -5.8, 21.1], [-4.02, -0.01, 23.21], [-6.01, -3.48, 23.22], [-6.04, -1.17, 24.74], [0.02, -4.64, 24.69], [2.0, -5.81, 26.15], [-1.99, -5.79, 26.18], [-4.03, -0.01, 28.14], [-6.19, -2.92, 41.09], [0.49, -5.21, 41.09], [-4.86, -5.22, 41.09], [-0.17, -4.08, 38.68], [-5.54, -4.05, 38.68], [1.16, -6.38, 38.68], [-6.19, -2.92, 36.27], [0.49, -5.21, 36.27], [-4.86, -5.22, 36.27], [-0.17, -4.07, 33.9], [-5.54, -4.06, 33.88], [1.16, -6.38, 33.91], [-6.2, -2.91, 31.5], [0.49, -5.22, 31.54], [-4.86, -5.22, 31.51], [-2.18, -5.24, 41.09], [-7.55, -0.57, 41.09], [-4.86, -0.58, 41.09], [-4.18, -6.4, 38.68], [-1.52, -6.37, 38.68], [-6.87, -1.74, 38.68], [-2.18, -5.24, 36.27], [-7.55, -0.57, 36.27], [-4.86, -0.58, 36.27], [-4.19, -6.39, 33.88], [-1.52, -6.37, 33.9], [-6.87, -1.74, 33.89], [-2.18, -5.23, 31.55], [-7.55, -0.57, 31.5], [-4.86, -0.58, 31.52], [-2.18, -0.6, 41.09], [-3.53, -2.89, 41.09], [-0.84, -2.9, 41.09], [-4.18, -1.76, 38.68], [-1.52, -1.73, 38.68], [-2.85, -4.06, 38.68], [-2.18, -0.6, 36.27], [-3.53, -2.89, 36.27], [-0.84, -2.9, 36.27], [-4.19, -1.75, 33.9], [-1.52, -1.73, 33.9], [-2.85, -4.06, 33.92], [-2.18, -0.59, 31.54], [-3.52, -2.89, 31.55], [-0.85, -2.9, 31.51]], "largest_force_eV_per_A": 0.055}, "notes_on_the_results": {"warnings": ["KDyS₂'s bare levels, and so the dipole, are those of its partly filled plane, and may be far from a real surface's. So may the line-up, where the crystals hardly bond.", "The Fermi level has reached r²SCAN's own valence band, whose carriers hold it back, so the barriers are less sure. The edges are read just behind the relaxed atoms."]}, "run_times": ["structure search with the learned potential PET-MAD and D3 (93 atoms): 109 s on 16 vCPUs (AMD EPYC).", "r²SCAN+rVV10 potentials and edges of a bulk crystal in our DFT code (4 atoms): 7 s on 16 vCPUs (AMD EPYC).", "HSE06 band edges of a bulk crystal in our DFT code (4 atoms): 57 s on 16 vCPUs (AMD EPYC).", "r²SCAN+rVV10 relaxation of a slab in our DFT code, 3 runs (45 to 93 atoms): 45 to 974 s each on 16 vCPUs (AMD EPYC, Intel Xeon).", "r²SCAN+rVV10 single point of a slab in our DFT code (93 atoms): 1,194 s on 60 vCPUs (Intel Xeon).", "r²SCAN+rVV10 single point of a slab in our DFT code, 2 runs (45 to 48 atoms): 119 to 155 s each on 16 vCPUs (Intel Xeon)."]}